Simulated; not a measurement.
{"material": "I-42d CuGaS₂(101) on Pnma CaSnO₃(010)", "family": "junctions of semiconductors and insulators", "design": {"substrate": "CaSnO3", "film": "CuGaS2", "fit": 1}, "method": "One abrupt interface between two stoichiometric slabs in vacuum, at 0 K, with the film strained to the substrate. Indices are on the axes of each space group's standard setting. Each crystal was relaxed beforehand in r²SCAN+rVV10 in VASP. The learned potential PET-MAD ranked its faces and endings, and with D3 chose the arrangement, and but for magnetic metals and some other magnets set the film's thinning and inner displacements and each slab's far face, which DFT holds as they are. r²SCAN+rVV10 in our DFT code (PAW, 480 eV, dipole correction) relaxed up to 6 Å on each side of the interface, and the same atoms of each slab alone, for up to three pairs of endings. The values are those of the pair with the highest work of separation less the cost of its two cuts, which is the potential's less what the bare slabs gain in DFT. Band edges are those of the unstrained bulk crystals in HSE06, plus any spin–orbit shift from r²SCAN in VASP, lined up by the atoms' potentials in each slab's middle, and followed to the interface along any field there.", "check_against_measurements": {"summary": "The valence offsets were compared with published measurements on 103 pairs, whatever face was measured, and the conduction offsets on 40, many of them derived from measured gaps. They were 0.91 and 0.93 eV off (root mean square). Half of the valence offsets were within 0.38 eV, but 19 missed by over 1 eV, and the worst by 3.9 eV. Sorted afterwards, those with a face that is said to be made neutral by a partly filled plane, or with a warning of a field, did no better than predicting no change, and those with a gap of over 6 eV were about 1.2 eV off. The work and the dipole are unchecked. About a fifth of the library was added after this comparison: most of its magnets, ordered alloys and semimetals, every crystal of over 24 atoms, and those with Pr, Nd or a noble gas.", "properties": {"valence offset": {"bar": "missed, with a mean error in a change of 0.92 eV, against a bar of 0.35 and 1.76 for predicting no change", "least_change_taken_as_resolved": "0.95 eV"}, "conduction offset": {"bar": "missed, with a mean error in a change of 0.70 eV, against a bar of 0.35 and 1.42 for predicting no change", "least_change_taken_as_resolved": "0.95 eV"}}}, "known_limit": "Our DFT code often warns that a k-mesh, which is shifted off Γ, lacks the crystal's symmetry. For 107 bulk crystals with that warning, the HSE06 gaps were within 0.1 eV of VASP's. Its effect on the slabs is untested.", "warnings": ["Nothing tests how far the two crystals would react in time, or whether this interface could be grown. Other faces, endings or oxygen contents can give very different values."], "substrate": {"formula": "CaSnO3", "space_group": "Pnma", "lattice_lengths_A": [5.683, 7.885, 5.51], "face": "(010)", "cells_in_the_ending": 1, "outer_planes_before_relaxing": "O₂, Sn₂ at 0.4 Å, O₂ at 0.9 Å, Ca₂O₂ at 2.4 Å", "on_the_relaxed_bare_face": "each element's outermost atom lies at a depth of 0.0 Å for O, 0.4 Å for Sn and 2.3 Å for Ca", "hse06_gap_eV": 4.21, "r2scan_rvv10_gap_without_spin_orbit_coupling_eV": 3.25, "spin_orbit_coupling_included": true, "bare_ionisation_energy_eV": 7.58, "bare_electron_affinity_eV": 3.37}, "film": {"formula": "CuGaS2", "space_group": "I-42d", "lattice_lengths_A": [5.306, 5.306, 10.462], "face": "(101)", "cells_in_the_ending": 1, "outer_planes_before_relaxing": "S, Ga at 0.6 Å, S at 1.2 Å, Ga at 1.8 Å", "on_the_relaxed_bare_face": "each element's outermost atom lies at a depth of 0.0 Å for S, 1.1 Å for Ga and 2.9 Å for Cu", "note": "The lattice lengths are the unstrained crystal's, and the bare levels the strained film's.", "hse06_gap_eV": 2.18, "r2scan_rvv10_gap_without_spin_orbit_coupling_eV": 1.28, "spin_orbit_coupling_included": true, "bare_ionisation_energy_eV": 6.09, "bare_electron_affinity_eV": 3.91}, "fit": "2 cells of CuGaS₂(101) on 2 of CaSnO₃(010), with [010] along [001], in 62.6 Å² and 180 atoms; the film is strained by +3.9% and −3.1% in the plane and −0.7% along its normal", "values": {"valence_offset_eV": 2.46, "conduction_offset_eV": 0.44, "work_of_separation_J_per_m2": 0.76, "shortest_distance_across_A": 1.87, "interface_dipole_eV": 0.98, "alignment": "staggered (type II), with the lower conduction edge in CaSnO₃ and the higher valence edge in CuGaS₂"}, "standard_errors": {}, "definitions": {"valence_offset_eV": "The film's valence edge less the substrate's.", "conduction_offset_eV": "The film's conduction edge less the substrate's.", "work_of_separation_J_per_m2": "The energy to part the interface into two relaxed slabs, with the film still strained.", "shortest_distance_across_A": "The shortest distance between an atom of the substrate and one of the film.", "interface_dipole_eV": "How far joining raises the film's levels against the substrate's, from where a common vacuum level puts them."}, "search": ["the learned potential PET-MAD, with D3's dispersion, relaxed 64 placings of 4 pairs of endings, and has a work of separation of 0.74 J/m² for this one", "CaSnO₃ ends, before relaxing and in one cell of its face, in O₂, Sn₂ at 0.4 Å, O₂ at 0.9 Å, Ca₂O₂ at 2.4 Å", "CuGaS₂ ends, before relaxing and in one cell of its face, in S, Ga at 0.6 Å, S at 1.2 Å, Ga at 1.8 Å"], "other_endings": ["in the same DFT with CaSnO₃ ending in Ca₂O₂, O₂ at 1.5 Å, Sn₂ at 2.0 Å, O₂ at 2.4 Å, which ranks 0.06 J/m² behind: valence offset +2.14 eV, conduction offset +0.11 eV, dipole +2.12 eV and work of separation 0.70 J/m², with a bare ionisation energy of 6.11 eV for CaSnO₃ and Ga–O nearest across (its joined cell's furthest atom, of Ga, moved 1.11 Å)", "in the same DFT with CuGaS₂ ending in Cu, S at 0.6 Å, Cu at 1.2 Å, S at 1.8 Å, which ranks 0.13 J/m² behind: valence offset +2.08 eV, conduction offset +0.06 eV, dipole +0.43 eV and work of separation 0.63 J/m², with a bare ionisation energy of 5.92 eV for CuGaS₂ and Cu–O nearest across (its joined cell's furthest atom, of Cu, moved 0.82 Å)"], "bonding": "shortest distance across 1.87 Å (Ga–O, the film's atom first); contacts within 1.17 times their covalent radii and 0.7 Å of both atoms' shortest: Ga–O 3.2 per nm² at 1.87–1.97 Å, S–Sn 3.2 per nm² at 2.54–2.66 Å", "structure": {"cell_A": [[5.51, 0.0, 0.0], [0.0, 11.366, 0.0], [0.0, 0.0, 56.0]], "symbols": "Ca Ca O O O O Sn Sn O O Ca Ca O O O O Sn Sn O O Ca Ca O O O O Sn Sn O O Ca Ca O O O O Sn Sn O O Ca Ca O O O O Sn Sn O O Ca Ca O O O O Sn Sn O O Ca Ca O O O O Sn Sn O O Ca Ca O O O O Sn Sn O O Ca Ca O O O O Sn Sn O O Ca Ca O O O O Sn Sn O O Cu S Cu S Ga S Ga S Cu S Cu S Ga S Ga S Cu S Cu S Ga S Ga S Cu S Cu S Ga S Ga S Cu S Cu S Ga S Ga S Cu S Cu S Ga S Ga S Cu S Cu S Ga S Ga S Cu S Cu S Ga S Ga S Cu S Cu S Ga S Ga S Cu S Cu S Ga S Ga S", "substrate_atoms": 100, "positions_from_the_learned_potential_A": [[2.88, 0.35, 7.07], [5.38, 3.2, 7.07], [3.23, 2.62, 6.88], [5.04, 5.46, 6.88], [1.04, 1.75, 8.44], [1.72, 4.59, 8.44], [0.02, 0.01, 8.83], [2.74, 2.85, 8.83], [4.46, 3.94, 9.26], [3.8, 1.1, 9.26], [2.83, 5.37, 10.82], [5.44, 2.53, 10.82], [2.18, 3.06, 10.81], [0.57, 0.22, 10.81], [3.84, 1.14, 12.35], [4.42, 3.98, 12.35], [2.76, 2.84, 12.78], [0.0, 0.0, 12.78], [1.67, 4.54, 13.2], [1.09, 1.7, 13.2], [2.68, 0.31, 14.75], [0.08, 3.15, 14.75], [3.32, 2.62, 14.75], [4.94, 5.47, 14.75], [1.09, 1.7, 16.29], [1.67, 4.54, 16.29], [0.0, 0.0, 16.72], [2.76, 2.84, 16.72], [4.42, 3.98, 17.14], [3.84, 1.14, 17.14], [2.83, 5.38, 18.69], [5.43, 2.54, 18.69], [2.19, 3.06, 18.69], [0.57, 0.22, 18.69], [3.84, 1.13, 20.26], [4.41, 3.98, 20.2], [2.76, 2.83, 20.65], [5.51, 0.0, 20.66], [1.64, 4.5, 21.12], [1.1, 1.69, 21.09], [2.67, 0.25, 22.67], [0.13, 3.12, 22.63], [3.37, 2.69, 22.62], [4.92, 5.37, 22.63], [1.2, 1.63, 24.06], [1.57, 4.45, 24.32], [5.5, 0.06, 24.63], [2.82, 2.83, 24.55], [4.52, 3.91, 25.23], [3.81, 1.11, 24.88], [2.88, 6.04, 7.07], [5.38, 8.88, 7.07], [3.23, 8.3, 6.88], [5.04, 11.14, 6.88], [1.04, 7.43, 8.44], [1.72, 10.27, 8.44], [0.02, 5.69, 8.83], [2.74, 8.53, 8.83], [4.46, 9.63, 9.26], [3.8, 6.78, 9.26], [2.83, 11.05, 10.82], [5.44, 8.21, 10.82], [2.18, 8.75, 10.81], [0.57, 5.9, 10.81], [3.84, 6.82, 12.35], [4.42, 9.67, 12.35], [2.76, 8.52, 12.78], [0.0, 5.68, 12.78], [1.67, 10.22, 13.2], [1.09, 7.38, 13.2], [2.68, 5.99, 14.75], [0.08, 8.83, 14.75], [3.32, 8.31, 14.75], [4.94, 11.15, 14.75], [1.09, 7.38, 16.29], [1.67, 10.22, 16.29], [0.0, 5.68, 16.72], [2.76, 8.52, 16.72], [4.42, 9.67, 17.14], [3.84, 6.82, 17.14], [2.83, 11.06, 18.69], [5.43, 8.22, 18.69], [2.19, 8.74, 18.69], [0.57, 5.9, 18.69], [3.84, 6.82, 20.28], [4.43, 9.66, 20.25], [2.75, 8.53, 20.65], [5.5, 5.66, 20.65], [1.65, 10.22, 21.08], [1.1, 7.35, 21.08], [2.63, 5.98, 22.64], [0.06, 8.82, 22.52], [3.29, 8.46, 22.63], [4.93, 11.12, 22.67], [1.02, 7.33, 24.05], [1.43, 10.05, 24.14], [5.36, 5.79, 24.57], [2.65, 8.48, 24.56], [4.09, 9.77, 25.46], [3.6, 6.74, 24.67], [0.31, 7.67, 48.57], [1.45, 3.24, 49.12], [2.83, 4.51, 47.91], [1.85, 6.55, 47.62], [0.47, 2.69, 47.19], [4.55, 4.38, 46.51], [0.36, 6.15, 45.91], [1.74, 2.17, 45.32], [3.15, 3.9, 44.76], [1.73, 5.59, 44.16], [3.15, 7.29, 43.57], [4.5, 3.32, 42.98], [0.38, 5.03, 42.4], [4.51, 6.75, 41.81], [3.13, 2.79, 41.22], [1.74, 4.51, 40.63], [3.15, 6.22, 40.05], [4.48, 2.23, 39.46], [0.39, 3.93, 38.87], [4.5, 5.64, 38.29], [0.38, 7.35, 37.7], [1.75, 3.39, 37.11], [3.13, 5.12, 36.52], [1.74, 6.83, 35.93], [0.4, 2.86, 35.35], [4.48, 4.55, 34.76], [0.39, 6.25, 34.18], [1.74, 2.28, 33.59], [3.13, 4.0, 33.0], [1.75, 5.72, 32.42], [3.15, 7.43, 31.8], [4.56, 3.57, 31.28], [0.53, 5.24, 30.46], [4.46, 6.9, 30.03], [3.07, 3.04, 29.67], [1.8, 4.57, 28.66], [3.07, 6.43, 28.19], [4.32, 2.22, 27.94], [5.25, 3.97, 27.03], [5.1, 6.18, 27.11], [3.07, 1.99, 48.57], [4.21, 8.92, 49.12], [0.08, 10.19, 47.91], [4.6, 0.87, 47.62], [3.22, 8.37, 47.19], [1.8, 10.06, 46.51], [3.12, 0.46, 45.91], [4.49, 7.86, 45.32], [0.4, 9.58, 44.76], [4.48, 11.27, 44.16], [0.39, 1.6, 43.57], [1.74, 9.0, 42.98], [3.13, 10.71, 42.4], [1.75, 1.07, 41.81], [0.38, 8.47, 41.22], [4.5, 10.19, 40.63], [0.4, 0.53, 40.05], [1.73, 7.91, 39.46], [3.15, 9.61, 38.87], [1.74, 11.32, 38.29], [3.13, 1.67, 37.7], [4.51, 9.08, 37.11], [0.38, 10.8, 36.52], [4.5, 1.15, 35.93], [3.15, 8.54, 35.35], [1.73, 10.24, 34.76], [3.15, 0.57, 34.18], [4.5, 7.97, 33.59], [0.38, 9.68, 33.0], [4.51, 0.04, 32.42], [0.33, 1.8, 31.88], [1.71, 9.11, 31.2], [3.11, 10.82, 30.7], [1.76, 1.24, 30.23], [0.48, 8.55, 29.3], [4.5, 10.3, 28.96], [0.35, 0.7, 28.56], [1.92, 8.26, 27.44], [3.24, 10.14, 27.08], [1.6, 0.39, 26.76]], "relaxed_positions_A": [[2.88, 0.35, 7.07], [5.38, 3.2, 7.07], [3.23, 2.62, 6.88], [5.04, 5.46, 6.88], [1.04, 1.75, 8.44], [1.72, 4.59, 8.44], [0.02, 0.01, 8.83], [2.74, 2.85, 8.83], [4.46, 3.94, 9.26], [3.8, 1.1, 9.26], [2.83, 5.37, 10.82], [5.44, 2.53, 10.82], [2.18, 3.06, 10.81], [0.57, 0.22, 10.81], [3.84, 1.14, 12.35], [4.42, 3.98, 12.35], [2.76, 2.84, 12.78], [0.0, 0.0, 12.78], [1.67, 4.54, 13.2], [1.09, 1.7, 13.2], [2.68, 0.31, 14.75], [0.08, 3.15, 14.75], [3.32, 2.62, 14.75], [4.94, 5.47, 14.75], [1.09, 1.7, 16.29], [1.67, 4.54, 16.29], [0.0, 0.0, 16.72], [2.76, 2.84, 16.72], [4.42, 3.98, 17.14], [3.84, 1.14, 17.14], [2.83, 5.38, 18.69], [5.43, 2.54, 18.69], [2.19, 3.06, 18.69], [0.57, 0.22, 18.69], [3.85, 1.14, 20.24], [4.39, 4.0, 20.18], [2.76, 2.84, 20.65], [5.51, 0.01, 20.67], [1.64, 4.51, 21.11], [1.09, 1.7, 21.08], [2.69, 0.24, 22.68], [0.14, 3.13, 22.65], [3.37, 2.7, 22.61], [4.91, 5.38, 22.62], [1.21, 1.62, 24.04], [1.57, 4.43, 24.32], [5.52, 0.06, 24.63], [2.82, 2.82, 24.55], [4.51, 3.9, 25.18], [3.82, 1.09, 24.84], [2.88, 6.04, 7.07], [5.38, 8.88, 7.07], [3.23, 8.3, 6.88], [5.04, 11.14, 6.88], [1.04, 7.43, 8.44], [1.72, 10.27, 8.44], [0.02, 5.69, 8.83], [2.74, 8.53, 8.83], [4.46, 9.63, 9.26], [3.8, 6.78, 9.26], [2.83, 11.05, 10.82], [5.44, 8.21, 10.82], [2.18, 8.75, 10.81], [0.57, 5.9, 10.81], [3.84, 6.82, 12.35], [4.42, 9.67, 12.35], [2.76, 8.52, 12.78], [0.0, 5.68, 12.78], [1.67, 10.22, 13.2], [1.09, 7.38, 13.2], [2.68, 5.99, 14.75], [0.08, 8.83, 14.75], [3.32, 8.31, 14.75], [4.94, 11.15, 14.75], [1.09, 7.38, 16.29], [1.67, 10.22, 16.29], [0.0, 5.68, 16.72], [2.76, 8.52, 16.72], [4.42, 9.67, 17.14], [3.84, 6.82, 17.14], [2.83, 11.06, 18.69], [5.43, 8.22, 18.69], [2.19, 8.74, 18.69], [0.57, 5.9, 18.69], [3.85, 6.83, 20.26], [4.43, 9.66, 20.24], [2.75, 8.53, 20.65], [5.5, 5.66, 20.65], [1.66, 10.23, 21.06], [1.1, 7.36, 21.06], [2.61, 5.97, 22.66], [0.06, 8.83, 22.52], [3.29, 8.44, 22.63], [4.94, 11.12, 22.66], [1.01, 7.32, 24.03], [1.44, 10.05, 24.11], [5.35, 5.8, 24.57], [2.64, 8.47, 24.58], [4.12, 9.77, 25.43], [3.57, 6.73, 24.68], [0.35, 7.66, 48.55], [1.49, 3.23, 49.1], [2.87, 4.5, 47.89], [1.89, 6.54, 47.6], [0.51, 2.68, 47.17], [4.59, 4.37, 46.49], [0.4, 6.14, 45.88], [1.78, 2.16, 45.3], [3.19, 3.88, 44.74], [1.77, 5.58, 44.13], [3.19, 7.28, 43.55], [4.54, 3.31, 42.96], [0.42, 5.02, 42.37], [4.55, 6.74, 41.79], [3.17, 2.78, 41.2], [1.78, 4.5, 40.61], [3.19, 6.2, 40.03], [4.52, 2.22, 39.44], [0.43, 3.92, 38.85], [4.54, 5.63, 38.27], [0.42, 7.34, 37.68], [1.79, 3.38, 37.09], [3.17, 5.11, 36.5], [1.78, 6.82, 35.91], [0.44, 2.85, 35.33], [4.52, 4.54, 34.74], [0.43, 6.24, 34.16], [1.78, 2.27, 33.57], [3.17, 3.99, 32.98], [1.79, 5.71, 32.39], [3.19, 7.42, 31.79], [4.59, 3.55, 31.24], [0.58, 5.22, 30.46], [4.49, 6.88, 30.0], [3.11, 3.01, 29.62], [1.84, 4.56, 28.63], [3.11, 6.42, 28.15], [4.36, 2.22, 27.89], [5.32, 3.95, 26.98], [5.16, 6.16, 27.07], [3.1, 1.98, 48.55], [4.25, 8.91, 49.1], [0.12, 10.18, 47.89], [4.64, 0.86, 47.6], [3.26, 8.36, 47.17], [1.83, 10.05, 46.49], [3.16, 0.45, 45.88], [4.53, 7.85, 45.3], [0.44, 9.57, 44.74], [4.52, 11.26, 44.13], [0.43, 1.59, 43.55], [1.78, 8.99, 42.96], [3.17, 10.7, 42.37], [1.79, 1.06, 41.79], [0.42, 8.46, 41.2], [4.54, 10.18, 40.61], [0.44, 0.52, 40.03], [1.77, 7.9, 39.44], [3.19, 9.6, 38.85], [1.78, 11.31, 38.27], [3.17, 1.66, 37.68], [4.55, 9.07, 37.09], [0.42, 10.79, 36.5], [4.54, 1.14, 35.91], [3.19, 8.53, 35.33], [1.77, 10.23, 34.74], [3.19, 0.56, 34.16], [4.54, 7.96, 33.57], [0.42, 9.67, 32.98], [4.55, 0.03, 32.39], [0.37, 1.79, 31.86], [1.75, 9.1, 31.17], [3.15, 10.82, 30.68], [1.8, 1.24, 30.2], [0.48, 8.56, 29.32], [4.54, 10.3, 28.94], [0.38, 0.71, 28.53], [1.96, 8.28, 27.4], [3.28, 10.15, 27.06], [1.63, 0.39, 26.72]], "largest_force_eV_per_A": 0.06}, "run_times": ["structure search with the learned potential PET-MAD and D3 (180 atoms): 749 s on 16 vCPUs (AMD EPYC).", "r²SCAN+rVV10 potentials and edges of a bulk crystal in our DFT code, 2 runs (8 to 20 atoms): 6 to 7 s each on 16 vCPUs (AMD EPYC).", "HSE06 band edges of a bulk crystal in our DFT code (20 atoms): 8 s on 60 vCPUs (AMD EPYC).", "HSE06 band edges of a bulk crystal in our DFT code (8 atoms): 11 s on 16 vCPUs (AMD EPYC).", "r²SCAN+rVV10 relaxation of a slab in our DFT code, 7 runs (80 to 180 atoms): 85 to 1,658 s each on 16 vCPUs (AMD EPYC, Intel Xeon).", "r²SCAN+rVV10 single point of a slab in our DFT code, 7 runs (80 to 180 atoms): 46 to 414 s each on 16 vCPUs (Intel Xeon)."]}